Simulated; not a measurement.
{"series": "Wet etching by OH⁻, with 1 further water molecule: MO₂(OH)–OMO₂OH", "what_changes": "the element M", "about": "These values are gathered from the members' own records, and the series may have further members that aren't given here. A pair of members is compared in the methods that have both. The methods disagree on it if two put it in opposite orders, each by more than any stated margin, and it's otherwise too close to tell if one is within that margin. Signs are counted likewise. A percentage is null where the mean size is within the margin. Agreement between methods doesn't show that they're right.", "quantities": [{"quantity": "the free-energy barrier at 25 °C, in kJ/mol, as the largest rise from the separate reactants, their complex or an intermediate", "methods_and_checks": ["Each cluster is a free molecule, whose name gives the bond that breaks after a dash, or as atoms 1 and 2 of its SMILES, and one step's rate isn't a film's etch rate. The functionals' values are def2-TZVPD single points by PySCF 2.15.1, in SMD water unless another continuum is named, on B3LYP-D4's structures, which a learned potential proposed, and with B3LYP-D4's vibrations. Any CCSD(T) is Psi4 1.11's DLPNO, with MP2's correction to the basis limit and ωB97M-V's solvation. The separate reactants are the cluster alone, and the etchant with its waters, each at 1 mol/L but for water, which is pure. Every method's barrier is along the path whose top is the lowest found by ωB97M-V, though it may start from a minimum beside that path, and every method's highest free energy is on that same path, which needn't be the lowest by the other methods. These calculations missed their check against measurements. ωB97M-V's barriers are 13 kJ/mol (17%) off on average for molecules in water, and order 49 of 53 clearly different pairs rightly, but its differences are about as far off as the measured ones are large. Against films' etch rates it's 27 kJ/mol (30%) off for Si, Ge and their compounds, and 44 (54%) too low for metals' oxides. It orders only 24 of 35 clear pairs of films rightly, and wrongly makes nitride faster than silica in dilute HF, and Ge slower than Si in H₂O₂.", "A metal starts with at most four neighbours here, fewer than it has in many solids, and so may react far more easily than its film. Its levels include its uptake of water, which is taken to be fast, so they aren't like for like with a nonmetal's. It can take up only the case's own few waters, which it shares with any second metal, so it may still have too few.", "The continuum alone hydrates a small ion too weakly, so with few waters the separate reactants lie too high, by tens of kJ/mol where there are none, and the levels above them are too low. The barrier can still be much higher, with so little water to carry a proton or hydrate the group that leaves.", "Water's own path also runs in such a bath, so a barrier above water's doesn't mean that this etchant slows the step."], "members": [{"member": "MoO₂(OH)–OMoO₂OH", "note": "Hydrolysis.", "ωB97M-V": 11.5, "PBE0-D3(BJ)": 21.7, "r²SCAN-D4": 19.4, "LC-ωPBE-D3(BJ)": 14.3, "ωB97M-V in C-PCM": 0.0}, {"member": "WO₂(OH)–OWO₂OH", "note": "Hydrolysis.", "ωB97M-V": 31.1, "PBE0-D3(BJ)": 17.0, "r²SCAN-D4": 24.2, "LC-ωPBE-D3(BJ)": 29.4, "ωB97M-V in C-PCM": 36.0}], "agreement": {"margin": 4.0, "all methods": {"on_each_member's_sign": {"agree": 1, "disagree": 0, "too_close_to_tell": 1}, "on_each_pair's_order": {"agree": 0, "disagree": 1}}, "PBE0-D3(BJ) against ωB97M-V": {"on_each_member's_sign": {"agree": 2, "disagree": 0}, "on_each_pair's_order": {"agree": 0, "disagree": 1}, "mean_difference": -1.95, "mean_absolute_difference_as_percent_of_the_mean_size": 57.0, "mean_absolute_difference_in_changes_between_members_as_percent_of_their_mean_size": 124.0}, "r²SCAN-D4 against ωB97M-V": {"on_each_member's_sign": {"agree": 2, "disagree": 0}, "on_each_pair's_order": {"agree": 1, "disagree": 0}, "mean_difference": 0.5, "mean_absolute_difference_as_percent_of_the_mean_size": 34.7, "mean_absolute_difference_in_changes_between_members_as_percent_of_their_mean_size": 75.5}, "LC-ωPBE-D3(BJ) against ωB97M-V": {"on_each_member's_sign": {"agree": 2, "disagree": 0}, "on_each_pair's_order": {"agree": 1, "disagree": 0}, "mean_difference": 0.55, "mean_absolute_difference_as_percent_of_the_mean_size": 10.6, "mean_absolute_difference_in_changes_between_members_as_percent_of_their_mean_size": 23.0}, "ωB97M-V in C-PCM against ωB97M-V": {"on_each_member's_sign": {"agree": 1, "disagree": 0, "too_close_to_tell": 1}, "on_each_pair's_order": {"agree": 1, "disagree": 0}, "mean_difference": -3.3, "mean_absolute_difference_as_percent_of_the_mean_size": 38.5, "mean_absolute_difference_in_changes_between_members_as_percent_of_their_mean_size": 83.7}}}, {"quantity": "the path's highest free energy above the separate reactants at 25 °C, in kJ/mol", "methods_and_checks": ["Each cluster is a free molecule, whose name gives the bond that breaks after a dash, or as atoms 1 and 2 of its SMILES, and one step's rate isn't a film's etch rate. The functionals' values are def2-TZVPD single points by PySCF 2.15.1, in SMD water unless another continuum is named, on B3LYP-D4's structures, which a learned potential proposed, and with B3LYP-D4's vibrations. Any CCSD(T) is Psi4 1.11's DLPNO, with MP2's correction to the basis limit and ωB97M-V's solvation. The separate reactants are the cluster alone, and the etchant with its waters, each at 1 mol/L but for water, which is pure. Every method's barrier is along the path whose top is the lowest found by ωB97M-V, though it may start from a minimum beside that path, and every method's highest free energy is on that same path, which needn't be the lowest by the other methods. These calculations missed their check against measurements. ωB97M-V's barriers are 13 kJ/mol (17%) off on average for molecules in water, and order 49 of 53 clearly different pairs rightly, but its differences are about as far off as the measured ones are large. Against films' etch rates it's 27 kJ/mol (30%) off for Si, Ge and their compounds, and 44 (54%) too low for metals' oxides. It orders only 24 of 35 clear pairs of films rightly, and wrongly makes nitride faster than silica in dilute HF, and Ge slower than Si in H₂O₂.", "A metal starts with at most four neighbours here, fewer than it has in many solids, and so may react far more easily than its film. Its levels include its uptake of water, which is taken to be fast, so they aren't like for like with a nonmetal's. It can take up only the case's own few waters, which it shares with any second metal, so it may still have too few.", "The continuum alone hydrates a small ion too weakly, so with few waters the separate reactants lie too high, by tens of kJ/mol where there are none, and the levels above them are too low. The barrier can still be much higher, with so little water to carry a proton or hydrate the group that leaves.", "Water's own path also runs in such a bath, so a barrier above water's doesn't mean that this etchant slows the step."], "members": [{"member": "MoO₂(OH)–OMoO₂OH", "ωB97M-V": -92.2, "PBE0-D3(BJ)": -98.4, "r²SCAN-D4": -106.6, "LC-ωPBE-D3(BJ)": -87.7, "ωB97M-V in C-PCM": -123.5}, {"member": "WO₂(OH)–OWO₂OH", "ωB97M-V": -99.6, "PBE0-D3(BJ)": -105.7, "r²SCAN-D4": -111.5, "LC-ωPBE-D3(BJ)": -96.9, "ωB97M-V in C-PCM": -144.7}], "agreement": {"margin": 4.0, "all methods": {"on_each_member's_sign": {"agree": 2, "disagree": 0}, "on_each_pair's_order": {"agree": 1, "disagree": 0}}, "PBE0-D3(BJ) against ωB97M-V": {"on_each_member's_sign": {"agree": 2, "disagree": 0}, "on_each_pair's_order": {"agree": 1, "disagree": 0}, "mean_difference": -6.15, "mean_absolute_difference_as_percent_of_the_mean_size": 6.4, "mean_absolute_difference_in_changes_between_members_as_percent_of_their_mean_size": 1.4}, "r²SCAN-D4 against ωB97M-V": {"on_each_member's_sign": {"agree": 2, "disagree": 0}, "on_each_pair's_order": {"agree": 1, "disagree": 0}, "mean_difference": -13.1, "mean_absolute_difference_as_percent_of_the_mean_size": 13.7, "mean_absolute_difference_in_changes_between_members_as_percent_of_their_mean_size": 33.8}, "LC-ωPBE-D3(BJ) against ωB97M-V": {"on_each_member's_sign": {"agree": 2, "disagree": 0}, "on_each_pair's_order": {"agree": 1, "disagree": 0}, "mean_difference": 3.6, "mean_absolute_difference_as_percent_of_the_mean_size": 3.8, "mean_absolute_difference_in_changes_between_members_as_percent_of_their_mean_size": 24.3}, "ωB97M-V in C-PCM against ωB97M-V": {"on_each_member's_sign": {"agree": 2, "disagree": 0}, "on_each_pair's_order": {"agree": 1, "disagree": 0}, "mean_difference": -38.2, "mean_absolute_difference_as_percent_of_the_mean_size": 39.8, "mean_absolute_difference_in_changes_between_members_as_percent_of_their_mean_size": 186.5}}}]}